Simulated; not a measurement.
{"property": "nucleation of a metal on a surface: a small cluster, flat against heaped", "metal": "Cu", "atoms": 4, "substrate": "monolayer MoSe₂", "series": ["Cu clusters on monolayer MoSe₂, by the number of atoms", "Clusters of 4 atoms on monolayer MoSe₂, by the metal", "Clusters of 4 Cu atoms, by the substrate"], "slab": "It's one free-standing layer. Its cell has 48 atoms.", "method": "Plane-wave PAW DFT, with a dipole correction, a 2×2 k-mesh and 0.03 eV of Gaussian smearing, from which the energies are extrapolated to none. r²SCAN+rVV10 (cutoff 450 eV) chose the structures. PBEsol (420 eV) and rev-vdW-DF2 (420 eV) relaxed those again wherever they give a value, with no wider search. Each of these has its own lattice constant. HSE06+D3(BJ) (420 eV) gives single points on r²SCAN+rVV10's structures. In the DFT code each final energy had a search for lower electronic states with collinear spins, which doesn't try every magnetic order. There is no spin–orbit, zero-point or thermal term, and no vibrations were calculated. The free atom is in each method's lowest state, which needn't be the real atom's.", "search": "The learned potentials PET-MAD-S v1.6.0 and PET-OMat-S v1.0.0 (with D3) and a third one relaxed 450 random, grown and altered starts, and any that split or came within 4.3 Å of its periodic image was dropped. r²SCAN+rVV10 at 450 eV on a 1×1 k-mesh shifted off Γ began to relax 17 of their low structures, and went on with 7, of which 3 had the full settings. A potential also chose some of the relaxations' steps, but every structure here ends on DFT's own forces (at most 0.06 eV/Å, or 0.08 in the other relaxed methods).", "definitions": "A cluster is heaped if an atom sits on top of others, or stands over 1.2 Å above one and clearly further from the slab, so an upright one counts. Any other is called flat, and can be tilted, puckered or even three-dimensional. Either may be a saddle. One under which a bond of the slab has parted counts apart, as reacted. Reactions, alloying and defects weren't searched for. But for their difference, the energies are of the lower of flat and heaped, and a positive binding is a gain.", "known_errors": "This method missed our own marks against measurements. In r²SCAN+rVV10, dimers' binding on metals had a median error of 47% (0.09 eV; always guessing the measured median gives 34%), too strong in 6 of 14, with the right sign in 10 of 11 changes over 0.1 eV. Lone atoms' binding, nearly all on metals, had a median error of 26% (0.53 eV; always guessing the measured median gives 15%), too strong in 21 of 26, with the right sign in 48 of 62 changes over 0.1 eV. Whether the flat cluster of six is the lower gave the observed wetting in 50 of 59 pairs, and wrongly said 'wets' in 9 and 'does not wet' in 0, while guessing that metals alone are wetted gets 50. No nitride, silica or passivated face was among these. A search of twice the effort from another seed, on 25 random pairs of this sort, ended over 0.1 eV lower for 8 of 129 structures and as much higher for 1 (by at most 1.2 eV, or 11% of that one's binding against free atoms). It found 6 forms that the first hadn't, and missed 3. With a denser mesh (and a metal one layer thicker) or a wider sheet, the binding per atom of 12 clusters of four against free atoms moved by at most 0.09 eV (2%). Heaped less flat moved by at most 0.11 eV (10% of its mean size), but for one case whose new search missed the lowest heap, by 2.0 eV.", "energies_eV": {"heaped less flat, for the whole cluster (positive if flat is lower)": {"r²SCAN+rVV10": 0.08, "PBEsol": 0.04, "rev-vdW-DF2": 0.01, "HSE06+D3(BJ)": 0.06}, "binding per atom, against lone adatoms": {"r²SCAN+rVV10": 0.7, "PBEsol": 0.69, "rev-vdW-DF2": 0.77, "HSE06+D3(BJ)": 0.63}, "binding of the last atom, against a lone adatom": {"r²SCAN+rVV10": 1.15, "PBEsol": 1.08, "rev-vdW-DF2": 1.21}, "energy per atom over the bulk metal": {"r²SCAN+rVV10": 1.82, "PBEsol": 1.76, "rev-vdW-DF2": 1.57}, "binding per atom, against free atoms": {"r²SCAN+rVV10": 2.32, "PBEsol": 2.32, "rev-vdW-DF2": 2.02, "HSE06+D3(BJ)": 2.01}, "binding against two clusters, of 2 and 2 atoms": {"r²SCAN+rVV10": 1.53, "PBEsol": 1.31, "rev-vdW-DF2": 1.23, "HSE06+D3(BJ)": 1.38}}, "agreement_on_the_sign": {"heaped less flat, for the whole cluster (positive if flat is lower)": "too close to tell, as a value is within 0.05 eV of zero", "binding per atom, against lone adatoms": "all 4 methods agree"}, "structures_in_r²SCAN+rVV10": {"surface_cell_ang": [[13.22, 0.0], [6.61, 11.44]], "flat": {"shape": "planar", "raised_atoms": 0, "distances_between_neighbours_ang": [2.27, 2.36, 2.36, 2.36, 2.36], "each_atom's_nearest_in_the_slab_ang": ["Se 2.34", "Se 2.38", "Se 2.39", "Se 2.34"], "heights_over_the_clean_slab's_highest_atom_but_H_ang": [2.29, 2.22, 2.27, 2.29], "largest_move_of_a_slab_atom_but_H_ang": 0.05, "bader_charge_e": 0.39, "atoms'_Hirshfeld_moments_muB": [0.0, 0.0, 0.0, 0.0], "moment_of_the_cell_muB": 0.0, "highest_filled_and_lowest_empty_level_on_the_mesh_from_the_vacuum_eV": [-4.55, -3.89], "binding_within_the_cluster_lifted_off_and_frozen_eV": 6.76, "binding_of_that_frozen_cluster_to_the_slab_eV": 2.52, "distance_to_its_periodic_image_ang": 9.8, "atoms_from_its_middle_ang": ["Cu -1.13 0.00 0.02", "Cu 0.00 -2.07 -0.05", "Cu 0.00 2.07 0.00", "Cu 1.13 0.00 0.02"], "nearest_slab_atoms_ang": ["Se 1.70 -0.07 -2.25", "Se -1.70 -0.07 -2.25", "Se 0.00 -2.96 -2.25", "Se 0.00 2.83 -2.26"]}, "heaped": {"shape": "planar", "raised_atoms": 1, "distances_between_neighbours_ang": [2.25, 2.36, 2.36, 2.37, 2.38], "each_atom's_nearest_in_the_slab_ang": ["Se 2.40", "Se 2.40", "Se 2.27", "Se 3.36"], "heights_over_the_clean_slab's_highest_atom_but_H_ang": [2.18, 2.19, 2.08, 3.32], "largest_move_of_a_slab_atom_but_H_ang": 0.04, "bader_charge_e": 0.34, "atoms'_Hirshfeld_moments_muB": [0.0, 0.0, 0.0, 0.0], "moment_of_the_cell_muB": 0.0, "highest_filled_and_lowest_empty_level_on_the_mesh_from_the_vacuum_eV": [-4.48, -3.82], "binding_within_the_cluster_lifted_off_and_frozen_eV": 6.61, "binding_of_that_frozen_cluster_to_the_slab_eV": 2.59, "distance_to_its_periodic_image_ang": 10.0, "atoms_from_its_middle_ang": ["Cu 1.81 0.83 -0.26", "Cu -1.64 -1.14 -0.25", "Cu -0.55 0.97 -0.36", "Cu 0.38 -0.66 0.87"], "nearest_slab_atoms_ang": ["Se -0.98 1.73 -2.46", "Se -2.62 -1.17 -2.43", "Se 2.36 1.70 -2.43", "Se 0.70 -1.16 -2.43"]}}, "states_in_HSE06+D3(BJ)": {"flat": {"moment_of_the_cell_muB": 0.0, "highest_filled_and_lowest_empty_level_on_the_mesh_from_the_vacuum_eV": [-4.47, -3.58]}, "heaped": {"moment_of_the_cell_muB": 0.0, "highest_filled_and_lowest_empty_level_on_the_mesh_from_the_vacuum_eV": [-4.37, -3.55]}, "clean slab": {"band_edges_from_the_vacuum_on_a_3x3_mesh_through_Gamma_eV": [-5.72, -3.81]}, "D3's_part_of_heaped_less_flat_which_can_jump_with_coordination_eV": 0.1}, "lone_adatom": {"binding_against_the_free_atom_eV": {"r²SCAN+rVV10": 1.62, "PBEsol": 1.63, "rev-vdW-DF2": 1.25, "HSE06+D3(BJ)": 1.38}, "in_r²SCAN+rVV10": {"each_atom's_nearest_in_the_slab_ang": ["Se 2.34, Se 2.34, Se 2.34"], "heights_over_the_clean_slab's_highest_atom_but_H_ang": [1.27], "largest_move_of_a_slab_atom_but_H_ang": 0.1, "bader_charge_e": 0.3, "atoms'_Hirshfeld_moments_muB": [0.3], "moment_of_the_cell_muB": 1.0, "highest_filled_and_lowest_empty_level_on_the_mesh_from_the_vacuum_eV": [-4.26, -3.81]}}, "free_atom's_unpaired_electrons": {"r²SCAN+rVV10": 1.0, "PBEsol": 1.0, "rev-vdW-DF2": 1.0, "HSE06+D3(BJ)": 1.0}, "bulk_metal_cohesive_energy_eV": {"r²SCAN+rVV10": 4.14, "PBEsol": 4.08, "rev-vdW-DF2": 3.6}, "clean_slab_in_r²SCAN+rVV10": {"band_edges_from_the_vacuum_on_a_3x3_mesh_through_Gamma_eV": [-5.58, -4.01]}, "other_runs": "Those of the lone adatom, the clean slab and the other references are in this pair's record of two atoms, and each smaller cluster's in its own.", "run_times": ["relaxations with a learned potential, and not DFT, 5 runs (52 atoms): 1 to 22 s each on one shared H100.", "search for a cluster's structures on the learned potential PET-MAD-S v1.6.0 (52 atoms): 156 s on 8 vCPUs (AMD EPYC).", "search for a cluster's structures on the learned potential PET-OMat-S v1.0.0 (52 atoms): 196 s on 8 vCPUs (AMD EPYC).", "r²SCAN+rVV10 points of a first look at a cluster, in the DFT code, 7 runs (52 atoms): 98 to 396 s each on 8 vCPUs (AMD EPYC, Intel Xeon).", "r²SCAN+rVV10 points of a first look at a cluster (first steps chosen on PET-MAD-S v1.6.0, corrected to them), in the DFT code, 6 runs (52 atoms): 110 to 410 s each on 8 vCPUs (AMD EPYC, AMD EPYC 9755, Intel Xeon).", "r²SCAN+rVV10 points of a first look at a cluster (first steps chosen on PET-OMat-S v1.0.0, corrected to them), in the DFT code, 4 runs (52 atoms): 198 to 362 s each on 8 vCPUs (AMD EPYC, Intel Xeon).", "r²SCAN+rVV10 points that relax a cluster, in the DFT code, 4 runs (52 atoms): 31 to 283 s each on 8 vCPUs (AMD EPYC, AMD EPYC 9755, Intel Xeon).", "r²SCAN+rVV10 points that relax a cluster (first steps chosen on PET-OMat-S v1.0.0, corrected to them), in the DFT code (52 atoms): 91 s on 8 vCPUs (AMD EPYC).", "r²SCAN+rVV10 points that relax a cluster (first steps chosen on PET-MAD-S v1.6.0, corrected to them), in the DFT code, 2 runs (52 atoms): 52 to 164 s each on 8 vCPUs (Intel Xeon).", "r²SCAN+rVV10 points that relax a cluster, with the search for lower states (first steps chosen on PET-OMat-S v1.0.0, corrected to them), in the DFT code (52 atoms): 1,045 s on 16 vCPUs (Intel Xeon).", "r²SCAN+rVV10 points that relax a cluster, with the search for lower states, in the DFT code, 2 runs (52 atoms): 260 to 288 s each on 16 vCPUs (AMD EPYC).", "PBEsol points that relax a cluster, with the search for lower states (first steps chosen on PET-OMat-S v1.0.0, corrected to them), in the DFT code (52 atoms): 195 s on 16 vCPUs (Intel Xeon).", "rev-vdW-DF2 points that relax a cluster, with the search for lower states (first steps chosen on PET-OMat-S v1.0.0, corrected to them), in the DFT code (52 atoms): 198 s on 16 vCPUs (Intel Xeon).", "HSE06+D3(BJ) single point of a cluster on its slab, with the search for lower states, in the DFT code, 2 runs (52 atoms): 1,450 to 2,352 s each on 32 vCPUs (AMD EPYC 9755, Intel Xeon).", "r²SCAN+rVV10 single points of a cluster lifted off its slab, with the search for lower states, in the DFT code, 2 runs (4 atoms): 92 to 107 s each on 8 vCPUs (AMD EPYC 9755, Intel Xeon).", "PBEsol points that relax a cluster, with the search for lower states, in the DFT code (52 atoms): 231 s on 16 vCPUs (AMD EPYC 9755).", "rev-vdW-DF2 points that relax a cluster, with the search for lower states, in the DFT code (52 atoms): 210 s on 16 vCPUs (AMD EPYC)."]}